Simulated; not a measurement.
{"property": "nucleation of a metal on a surface: a small cluster, flat against heaped", "metal": "Pt", "atoms": 3, "substrate": "bare θ-TaN(0001), ending in Ta", "series": ["Pt clusters on bare θ-TaN(0001), ending in Ta, by the number of atoms", "Clusters of 3 atoms on bare θ-TaN(0001), ending in Ta, by the metal", "Clusters of 3 Pt atoms, by the substrate"], "slab": "The slab was cut from the bulk crystal, with 7 atomic layers, and Ta outermost on both sides. The lowest 3 are held at the bulk's places. Its cell has 84 atoms. θ-TaN has the structure of WC, and isn't the usual hexagonal phase, ε. Barrier films are mostly cubic or amorphous.", "method": "Plane-wave PAW DFT, with a dipole correction, a 3×3 k-mesh and 0.15 eV of Gaussian smearing, from which the energies are extrapolated to none. PBEsol (cutoff 510 eV) chose the structures. r²SCAN+rVV10 (570 eV) and RPBE (510 eV) relaxed those again wherever they give a value, with no wider search. All are on r²SCAN+rVV10's lattice. In the DFT code each final energy had a search for lower electronic states with collinear spins, which doesn't try every magnetic order. There is no spin–orbit, zero-point or thermal term, and no vibrations were calculated. The free atom is in each method's lowest state, which needn't be the real atom's.", "search": "The learned potentials PET-MAD-S v1.6.0 and PET-OMat-S v1.0.0 (with D3) and a third one relaxed 370 random, grown and altered starts, and any that split or came within 4.3 Å of its periodic image was dropped. PBEsol at 450 eV on a 2×2 k-mesh shifted off Γ began to relax 10 of their low structures, and went on with 3, of which 1 had the full settings. A potential also chose some of the relaxations' steps, but every structure here ends on DFT's own forces (at most 0.06 eV/Å, or 0.08 in the other relaxed methods).", "definitions": "A cluster is heaped if an atom sits on top of others, or stands over 1.2 Å above one and clearly further from the slab, so an upright one counts. Any other is called flat, and can be tilted, puckered or even three-dimensional. Either may be a saddle. One under which a bond of the slab has parted counts apart, as reacted. Reactions, alloying and defects weren't searched for. But for their difference, the energies are of the lower of flat and heaped, and a positive binding is a gain.", "known_errors": "This method missed our own marks against measurements. In r²SCAN+rVV10, dimers' binding on metals had a median error of 47% (0.09 eV; always guessing the measured median gives 34%), too strong in 6 of 14, with the right sign in 10 of 11 changes over 0.1 eV. Lone atoms' binding, nearly all on metals, had a median error of 26% (0.53 eV; always guessing the measured median gives 15%), too strong in 21 of 26, with the right sign in 48 of 62 changes over 0.1 eV. Whether the flat cluster of six is the lower gave the observed wetting in 50 of 59 pairs, and wrongly said 'wets' in 9 and 'does not wet' in 0, while guessing that metals alone are wetted gets 50. No nitride, silica or passivated face was among these. A search of twice the effort from another seed, on 25 random pairs of this sort, ended over 0.1 eV lower for 8 of 129 structures and as much higher for 1 (by at most 1.2 eV, or 11% of that one's binding against free atoms). It found 6 forms that the first hadn't, and missed 3. With a denser mesh (and a metal one layer thicker) or a wider sheet, the binding per atom of 12 clusters of four against free atoms moved by at most 0.09 eV (2%). Heaped less flat moved by at most 0.11 eV (10% of its mean size), but for one case whose new search missed the lowest heap, by 2.0 eV.", "doubts": ["Some of these results are doubtful; see the notes after them."], "energies_eV": {"binding per atom, against lone adatoms": {"PBEsol": -0.02, "r²SCAN+rVV10": -0.01, "RPBE": -0.11}, "binding of the last atom, against a lone adatom": {"PBEsol": 0.06, "r²SCAN+rVV10": 0.08, "RPBE": -0.09}, "energy per atom over the bulk metal": {"PBEsol": -1.3, "r²SCAN+rVV10": -1.38, "RPBE": -1.56}, "binding per atom, against free atoms": {"PBEsol": 7.71, "r²SCAN+rVV10": 7.49, "RPBE": 6.38}}, "agreement_on_the_sign": {"binding per atom, against lone adatoms": "too close to tell, as a value is within 0.04 eV of zero"}, "forms_not_found": {"heaped": "Of the heaped structures that PBEsol followed, 1 became flat."}, "structures_in_PBEsol": {"surface_cell_ang": [[10.15, 0.0], [-5.07, 8.79]], "flat": {"shape": "a line", "raised_atoms": 0, "distances_between_neighbours_ang": [2.87, 2.87], "each_atom's_nearest_in_the_slab_ang": ["Ta 2.53, Ta 2.56, Ta 2.61", "Ta 2.53, Ta 2.56, Ta 2.62", "Ta 2.58, Ta 2.62, Ta 2.62"], "heights_over_the_clean_slab's_highest_atom_but_H_ang": [1.92, 1.92, 1.97], "largest_move_of_a_slab_atom_but_H_ang": 0.06, "bader_charge_e": -2.52, "atoms'_Hirshfeld_moments_muB": [0.0, 0.0, 0.0], "moment_of_the_cell_muB": 0.0, "work_function_eV": 4.39, "binding_within_the_cluster_lifted_off_and_frozen_eV": 4.92, "binding_of_that_frozen_cluster_to_the_slab_eV": 18.22, "distance_to_its_periodic_image_ang": 5.9, "atoms_from_its_middle_ang": ["Pt 0.01 2.86 -0.02", "Pt 0.01 -2.86 -0.02", "Pt -0.02 0.00 0.03"], "nearest_slab_atoms_ang": ["Ta 1.68 -2.93 -1.92", "Ta 1.68 2.92 -1.92", "Ta -0.96 -1.47 -1.93", "Ta -0.96 1.46 -1.93", "Ta 1.68 0.00 -1.90", "Ta -0.91 4.41 -1.91", "Ta -0.91 -4.42 -1.91", "N -0.07 2.94 -3.38", "N -0.07 -2.94 -3.38"]}}, "lone_adatom": {"binding_against_the_free_atom_eV": {"PBEsol": 7.73, "r²SCAN+rVV10": 7.51, "RPBE": 6.49}, "in_PBEsol": {"each_atom's_nearest_in_the_slab_ang": ["Ta 2.56, Ta 2.56, Ta 2.56"], "heights_over_the_clean_slab's_highest_atom_but_H_ang": [1.9], "largest_move_of_a_slab_atom_but_H_ang": 0.04, "bader_charge_e": -0.9, "atoms'_Hirshfeld_moments_muB": [0.0], "moment_of_the_cell_muB": 0.0, "work_function_eV": 4.74}}, "free_atom's_unpaired_electrons": {"PBEsol": 2.0, "r²SCAN+rVV10": 2.0, "RPBE": 2.0}, "bulk_metal_cohesive_energy_eV": {"PBEsol": 6.41, "r²SCAN+rVV10": 6.11, "RPBE": 4.83}, "clean_slab_in_PBEsol": {"work_function_eV": 5.13}, "other_runs": "Those of the lone adatom, the clean slab and the other references are in this pair's record of two atoms, and each smaller cluster's in its own.", "notes_on_the_results": {"doubts": ["The program questioned the state or energy of the flat cluster of 2 in r²SCAN+rVV10 (unconfirmed_state), the flat cluster in r²SCAN+rVV10 (unconfirmed_state), the free atom in PBEsol (fractionally_occupied_shell) and the clean slab in r²SCAN+rVV10 (lower_energy_magnetic_state, unconfirmed_state).", "The clean slab is magnetic in r²SCAN+rVV10, which may be an artefact, and the energies there include whatever of that magnetism the metal quenches."]}, "run_times": ["relaxations with a learned potential, and not DFT, 3 runs (87 atoms): 1 to 15 s each on one shared H100.", "search for a cluster's structures on the learned potential PET-MAD-S v1.6.0 (87 atoms): 388 s on 8 vCPUs (AMD EPYC).", "search for a cluster's structures on the learned potential PET-OMat-S v1.0.0 (87 atoms): 575 s on 8 vCPUs (AMD EPYC).", "PBEsol points of a first look at a cluster, in the DFT code, 5 runs (87 atoms): 101 to 156 s each on 8 vCPUs (AMD EPYC, Intel Xeon).", "PBEsol points of a first look at a cluster (first steps chosen on PET-MAD-S v1.6.0, corrected to them), in the DFT code, 2 runs (87 atoms): 178 to 356 s each on 8 vCPUs (Intel Xeon).", "PBEsol points of a first look at a cluster (first steps chosen on PET-OMat-S v1.0.0, corrected to them), in the DFT code, 3 runs (87 atoms): 135 to 197 s each on 8 vCPUs (Intel Xeon).", "PBEsol points that relax a cluster (first steps chosen on PET-MAD-S v1.6.0, corrected to them), in the DFT code, 2 runs (87 atoms): 280 to 530 s each on 8 vCPUs (AMD EPYC 9755, Intel Xeon).", "PBEsol points that relax a cluster (first steps chosen on PET-OMat-S v1.0.0, corrected to them), in the DFT code (87 atoms): 1,017 s on 8 vCPUs (AMD EPYC).", "PBEsol points that relax a cluster, with the search for lower states (first steps chosen on PET-MAD-S v1.6.0, corrected to them), in the DFT code (87 atoms): 1,916 s on 16 vCPUs (Intel Xeon).", "r²SCAN+rVV10 points that relax a cluster, with the search for lower states (first steps chosen on PET-MAD-S v1.6.0, corrected to them), in the DFT code (87 atoms): 8,494 s on 16 vCPUs (Intel Xeon).", "RPBE points that relax a cluster, with the search for lower states (first steps chosen on PET-MAD-S v1.6.0, corrected to them), in the DFT code (87 atoms): 2,190 s on 16 vCPUs (Intel Xeon).", "PBEsol single points of a cluster lifted off its slab, with the search for lower states, in the DFT code (3 atoms): 41 s on 8 vCPUs (Intel Xeon)."]}